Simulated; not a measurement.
{"material": "I-42d CuAlSe₂(103) on Pna2₁ CdP₂(100)", "family": "junctions of semiconductors and insulators", "design": {"substrate": "CdP2", "film": "CuAlSe2", "fit": 1}, "method": "One abrupt interface between two stoichiometric slabs in vacuum, at 0 K, with the film strained to the substrate. Indices are on the axes of each space group's standard setting. Each crystal was relaxed beforehand in r²SCAN+rVV10 in VASP. The learned potential PET-MAD ranked its faces and endings, and with D3 chose the arrangement, and but for magnetic metals and some other magnets set the film's thinning and inner displacements and each slab's far face, which DFT holds as they are. r²SCAN+rVV10 in our DFT code (PAW, 480 eV, dipole correction) relaxed up to 6 Å on each side of the interface, and the same atoms of each slab alone, for up to three pairs of endings. The values are those of the pair with the highest work of separation less the cost of its two cuts, which is the potential's less what the bare slabs gain in DFT. Band edges are those of the unstrained bulk crystals in HSE06, plus any spin–orbit shift from r²SCAN in VASP, lined up by the atoms' potentials in each slab's middle, and followed to the interface along any field there.", "check_against_measurements": {"summary": "The valence offsets were compared with published measurements on 103 pairs, whatever face was measured, and the conduction offsets on 40, many of them derived from measured gaps. They were 0.91 and 0.93 eV off (root mean square). Half of the valence offsets were within 0.38 eV, but 19 missed by over 1 eV, and the worst by 3.9 eV. Sorted afterwards, those with a face that is said to be made neutral by a partly filled plane, or with a warning of a field, did no better than predicting no change, and those with a gap of over 6 eV were about 1.2 eV off. The work and the dipole are unchecked. About a fifth of the library was added after this comparison: most of its magnets, ordered alloys and semimetals, every crystal of over 24 atoms, and those with Pr, Nd or a noble gas.", "properties": {"valence offset": {"bar": "missed, with a mean error in a change of 0.92 eV, against a bar of 0.35 and 1.76 for predicting no change", "least_change_taken_as_resolved": "0.95 eV"}, "conduction offset": {"bar": "missed, with a mean error in a change of 0.70 eV, against a bar of 0.35 and 1.42 for predicting no change", "least_change_taken_as_resolved": "0.95 eV"}}}, "known_limit": "Our DFT code often warns that a k-mesh, which is shifted off Γ, lacks the crystal's symmetry. For 107 bulk crystals with that warning, the HSE06 gaps were within 0.1 eV of VASP's. Its effect on the slabs is untested.", "warnings": ["Nothing tests how far the two crystals would react in time, or whether this interface could be grown. Other faces, endings or oxygen contents can give very different values."], "caution": "Some of these results are doubtful; see the notes after them.", "substrate": {"formula": "CdP2", "space_group": "Pna2_1", "lattice_lengths_A": [9.919, 5.402, 5.17], "face": "(100)", "cells_in_the_ending": 1, "outer_planes_before_relaxing": "Cd, P at 0.3 Å, P₂ at 1.5 Å, P at 2.7 Å", "on_the_relaxed_bare_face": "each element's outermost atom lies at a depth of 0.0 Å for P and 0.3 Å for Cd", "hse06_gap_eV": 2.12, "r2scan_rvv10_gap_without_spin_orbit_coupling_eV": 1.6, "spin_orbit_coupling_included": true, "bare_ionisation_energy_eV": 5.06, "bare_electron_affinity_eV": 2.94}, "film": {"formula": "CuAlSe2", "space_group": "I-42d", "lattice_lengths_A": [5.575, 5.575, 11.013], "face": "(103)", "cells_in_the_ending": 1, "outer_planes_before_relaxing": "Cu, Se at 0.4 Å, Cu at 0.8 Å, Se at 1.1 Å", "on_the_relaxed_bare_face": "each element's outermost atom lies at a depth of 0.0 Å for Se, 0.7 Å for Cu and 1.9 Å for Al", "note": "The lattice lengths are the unstrained crystal's, and the bare levels the strained film's.", "hse06_gap_eV": 2.31, "r2scan_rvv10_gap_without_spin_orbit_coupling_eV": 1.52, "spin_orbit_coupling_included": true, "bare_ionisation_energy_eV": 6.11, "bare_electron_affinity_eV": 3.8}, "fit": "2 cells of CuAlSe₂(103) on 4 of CdP₂(100), with [010] along [010], in 111.7 Å² and 224 atoms; the film is strained by +3.3% and −3.1% in the plane and +0.5% along its normal", "values": {"valence_offset_eV": -0.41, "conduction_offset_eV": -0.22, "work_of_separation_J_per_m2": 0.66, "shortest_distance_across_A": 2.2, "interface_dipole_eV": 0.63, "alignment": "staggered (type II), with the lower conduction edge in CuAlSe₂ and the higher valence edge in CdP₂"}, "standard_errors": {}, "definitions": {"valence_offset_eV": "The film's valence edge less the substrate's.", "conduction_offset_eV": "The film's conduction edge less the substrate's.", "work_of_separation_J_per_m2": "The energy to part the interface into two relaxed slabs, with the film still strained.", "shortest_distance_across_A": "The shortest distance between an atom of the substrate and one of the film.", "interface_dipole_eV": "How far joining raises the film's levels against the substrate's, from where a common vacuum level puts them."}, "search": ["the learned potential PET-MAD, with D3's dispersion, relaxed 64 placings of 2 pairs of endings, and has a work of separation of 0.74 J/m² for this one", "CdP₂ ends, before relaxing and in one cell of its face, in Cd, P at 0.3 Å, P₂ at 1.5 Å, P at 2.7 Å", "CuAlSe₂ ends, before relaxing and in one cell of its face, in Cu, Se at 0.4 Å, Cu at 0.8 Å, Se at 1.1 Å"], "other_endings": ["in the same DFT with CuAlSe₂ ending in Se, Al at 0.4 Å, Se at 0.8 Å, Al at 1.2 Å, which ranks 0.05 J/m² behind: valence offset +0.13 eV, conduction offset +0.32 eV, dipole +1.55 eV and work of separation 0.62 J/m², with a bare ionisation energy of 6.48 eV for CuAlSe₂ and Se–P nearest across (its joined cell's furthest atom, of Cd, moved 0.68 Å)"], "bonding": "shortest distance across 2.20 Å (Cu–P, the film's atom first); contacts within 1.17 times their covalent radii and 0.7 Å of both atoms' shortest: Cu–P 3.6 per nm² at 2.20–2.27 Å, Se–Cd 2.7 per nm² at 2.57–2.78 Å, Al–Cd 0.9 per nm² at 2.79 Å", "structure": {"cell_A": [[0.0, 5.402, 0.0], [-20.68, 0.0, 0.0], [0.0, 0.0, 57.6]], "symbols": "Cd P P P P Cd Cd P P P P Cd Cd P P P P Cd Cd P P P P Cd Cd P P P P Cd Cd P P P P Cd Cd P P P P Cd Cd P P P P Cd Cd P P P P Cd Cd P P P P Cd Cd P P P P Cd Cd P P P P Cd Cd P P P P Cd Cd P P P P Cd Cd P P P P Cd Cd P P P P Cd Se Al Se Al Se Cu Se Cu Se Al Se Al Se Cu Se Cu Se Al Se Al Se Cu Se Cu Se Al Se Al Se Cu Se Cu Se Al Se Al Se Cu Se Cu Se Al Se Al Se Cu Se Cu Se Al Se Al Se Cu Se Cu Se Al Se Al Se Cu Se Cu Se Al Se Al Se Cu Se Cu Se Al Se Al Se Cu Se Cu Se Al Se Al Se Cu Se Cu Se Al Se Al Se Cu Se Cu Se Al Se Al Se Cu Se Cu Se Al Se Al Se Cu Se Cu Se Al Se Al Se Cu Se Cu Se Al Se Al Se Cu Se Cu", "substrate_atoms": 96, "positions_from_the_learned_potential_A": [[-12.72, 0.64, 7.26], [-10.99, 2.5, 6.97], [-12.1, 3.84, 8.26], [-14.8, 1.5, 8.41], [-13.72, 3.02, 9.52], [-15.5, 4.85, 9.86], [-12.92, 2.16, 11.75], [-11.13, 0.32, 12.09], [-12.15, 4.18, 13.21], [-14.74, 1.23, 13.34], [-13.72, 5.08, 14.46], [-15.51, 3.24, 14.8], [-12.92, 0.54, 16.71], [-11.13, 2.38, 17.05], [-12.15, 3.93, 18.17], [-14.74, 1.48, 18.3], [-13.72, 3.02, 19.42], [-15.51, 4.86, 19.76], [-13.0, 2.31, 21.72], [-11.15, 0.52, 21.86], [-12.18, 4.4, 22.97], [-14.72, 1.29, 23.33], [-13.53, 5.27, 24.43], [-15.36, 3.11, 25.12], [-7.55, 0.64, 7.26], [-5.82, 2.5, 6.97], [-6.93, 3.84, 8.26], [-9.63, 1.5, 8.41], [-8.55, 3.02, 9.52], [-10.33, 4.85, 9.86], [-7.75, 2.16, 11.75], [-5.96, 0.32, 12.09], [-6.98, 4.18, 13.21], [-9.57, 1.23, 13.34], [-8.55, 5.08, 14.46], [-10.34, 3.24, 14.8], [-7.75, 0.54, 16.71], [-5.96, 2.38, 17.05], [-6.98, 3.93, 18.17], [-9.57, 1.48, 18.3], [-8.55, 3.02, 19.42], [-10.34, 4.86, 19.76], [-7.69, 2.29, 21.67], [-5.95, 0.41, 22.0], [-7.11, 4.39, 23.14], [-9.58, 1.4, 23.12], [-8.59, 0.02, 24.45], [-10.28, 3.54, 24.36], [-2.38, 0.64, 7.26], [-0.65, 2.5, 6.97], [-1.76, 3.84, 8.26], [-4.46, 1.5, 8.41], [-3.38, 3.02, 9.52], [-5.16, 4.85, 9.86], [-2.58, 2.16, 11.75], [-0.79, 0.32, 12.09], [-1.81, 4.18, 13.21], [-4.4, 1.23, 13.34], [-3.38, 5.08, 14.46], [-5.17, 3.24, 14.8], [-2.58, 0.54, 16.71], [-0.79, 2.38, 17.05], [-1.81, 3.93, 18.17], [-4.4, 1.48, 18.3], [-3.38, 3.02, 19.42], [-5.17, 4.86, 19.76], [-2.59, 2.06, 21.65], [-0.86, 0.16, 21.99], [-1.88, 4.04, 23.14], [-4.35, 1.18, 23.31], [-3.45, 4.95, 24.41], [-5.33, 3.22, 24.56], [-17.89, 0.64, 7.26], [-16.16, 2.5, 6.97], [-17.27, 3.84, 8.26], [-19.97, 1.5, 8.41], [-18.89, 3.02, 9.52], [-20.67, 4.85, 9.86], [-18.09, 2.16, 11.75], [-16.3, 0.32, 12.09], [-17.32, 4.18, 13.21], [-19.91, 1.23, 13.34], [-18.89, 5.08, 14.46], [-20.68, 3.24, 14.8], [-18.09, 0.54, 16.71], [-16.3, 2.38, 17.05], [-17.32, 3.93, 18.17], [-19.91, 1.48, 18.3], [-18.89, 3.02, 19.42], [-20.68, 4.86, 19.76], [-17.96, 2.07, 21.63], [-16.2, 0.21, 22.08], [-17.12, 3.98, 23.21], [-19.78, 0.92, 23.07], [-18.89, 4.75, 24.26], [-20.67, 2.86, 24.52], [-11.88, 3.09, 50.63], [-3.18, 4.88, 49.42], [-5.42, 0.3, 49.75], [-7.15, 4.77, 48.48], [-9.29, 0.25, 48.73], [-11.57, 3.97, 48.52], [-3.0, 3.0, 47.94], [-4.95, 1.47, 47.7], [-6.9, 2.87, 47.13], [-9.0, 1.63, 46.84], [-10.92, 3.01, 46.41], [-2.52, 4.33, 46.03], [-4.47, 0.28, 45.63], [-6.49, 4.39, 45.31], [-8.47, 0.31, 44.87], [-10.46, 4.38, 44.48], [-12.46, 0.3, 44.11], [-4.09, 1.67, 43.71], [-6.07, 3.0, 43.33], [-8.04, 1.67, 42.95], [-10.01, 3.0, 42.55], [-12.01, 1.68, 42.18], [-3.66, 0.31, 41.79], [-5.65, 4.38, 41.4], [-7.65, 0.3, 41.03], [-9.62, 4.37, 40.63], [-11.6, 0.3, 40.25], [-3.23, 1.67, 39.86], [-5.2, 3.0, 39.47], [-7.2, 1.68, 39.1], [-9.19, 3.01, 38.71], [-11.18, 1.68, 38.32], [-2.84, 0.3, 37.94], [-4.82, 4.37, 37.55], [-6.79, 0.3, 37.17], [-8.77, 4.37, 36.78], [-10.73, 0.3, 36.39], [-2.39, 1.68, 36.02], [-4.38, 3.01, 35.63], [-6.37, 1.68, 35.23], [-8.37, 3.0, 34.86], [-10.35, 1.67, 34.47], [-12.32, 3.0, 34.08], [-3.96, 4.37, 33.7], [-5.93, 0.3, 33.31], [-7.93, 4.38, 32.94], [-9.91, 0.31, 32.54], [-11.9, 4.38, 32.15], [-3.57, 3.0, 31.78], [-5.55, 1.66, 31.42], [-7.5, 2.97, 30.96], [-9.44, 1.53, 30.53], [-11.41, 2.88, 30.32], [-3.09, 4.41, 29.88], [-5.07, 0.35, 29.46], [-6.84, 4.08, 28.88], [-8.99, 0.03, 28.66], [-11.06, 4.14, 28.32], [-2.69, 3.23, 27.81], [-4.87, 2.31, 28.14], [-6.7, 2.81, 26.82], [-8.53, 1.12, 26.45], [-10.66, 2.49, 26.65], [-12.42, 1.06, 25.93], [-1.54, 0.39, 50.63], [-13.52, 2.18, 49.42], [-15.76, 3.0, 49.75], [-17.49, 2.07, 48.48], [-19.63, 2.95, 48.73], [-1.23, 1.27, 48.52], [-13.34, 0.3, 47.94], [-15.29, 4.17, 47.7], [-17.24, 0.17, 47.13], [-19.34, 4.33, 46.84], [-0.58, 0.31, 46.41], [-12.86, 1.63, 46.03], [-14.81, 2.99, 45.63], [-16.83, 1.69, 45.31], [-18.81, 3.01, 44.87], [-0.12, 1.68, 44.48], [-2.12, 3.0, 44.11], [-14.43, 4.37, 43.71], [-16.41, 0.3, 43.33], [-18.38, 4.37, 42.95], [-20.35, 0.3, 42.55], [-1.67, 4.38, 42.18], [-14.0, 3.01, 41.79], [-15.99, 1.68, 41.4], [-17.99, 3.0, 41.03], [-19.96, 1.67, 40.63], [-1.26, 3.0, 40.25], [-13.57, 4.37, 39.86], [-15.54, 0.3, 39.47], [-17.54, 4.38, 39.1], [-19.53, 0.31, 38.71], [-0.84, 4.38, 38.32], [-13.18, 3.0, 37.94], [-15.16, 1.67, 37.55], [-17.13, 3.0, 37.17], [-19.11, 1.67, 36.78], [-0.39, 3.0, 36.39], [-12.73, 4.38, 36.02], [-14.72, 0.31, 35.63], [-16.71, 4.38, 35.23], [-18.71, 0.3, 34.86], [-0.01, 4.37, 34.47], [-1.98, 0.3, 34.08], [-14.3, 1.67, 33.7], [-16.27, 3.0, 33.31], [-18.27, 1.68, 32.94], [-20.25, 3.01, 32.54], [-1.56, 1.68, 32.15], [-13.91, 0.3, 31.78], [-15.88, 4.38, 31.37], [-17.82, 0.37, 30.98], [-19.78, 4.44, 30.65], [-1.1, 0.37, 30.24], [-13.46, 1.67, 29.83], [-15.46, 2.99, 29.49], [-17.51, 1.72, 28.97], [-19.38, 3.25, 28.64], [-0.67, 1.93, 28.47], [-13.02, 0.09, 28.06], [-15.11, 4.33, 27.48], [-16.6, 0.74, 27.0], [-18.71, 0.07, 26.36], [-0.27, 0.89, 26.42], [-2.23, 5.03, 26.24]], "relaxed_positions_A": [[-12.72, 0.64, 7.26], [-10.99, 2.5, 6.97], [-12.1, 3.84, 8.26], [-14.8, 1.5, 8.41], [-13.72, 3.02, 9.52], [-15.5, 4.85, 9.86], [-12.92, 2.16, 11.75], [-11.13, 0.32, 12.09], [-12.15, 4.18, 13.21], [-14.74, 1.23, 13.34], [-13.72, 5.08, 14.46], [-15.51, 3.24, 14.8], [-12.92, 0.54, 16.71], [-11.13, 2.38, 17.05], [-12.15, 3.93, 18.17], [-14.74, 1.48, 18.3], [-13.72, 3.02, 19.42], [-15.51, 4.86, 19.76], [-12.99, 2.27, 21.71], [-11.14, 0.5, 21.89], [-12.18, 4.36, 22.99], [-14.74, 1.3, 23.34], [-13.51, 5.32, 24.45], [-15.31, 3.26, 24.98], [-7.55, 0.64, 7.26], [-5.82, 2.5, 6.97], [-6.93, 3.84, 8.26], [-9.63, 1.5, 8.41], [-8.55, 3.02, 9.52], [-10.33, 4.85, 9.86], [-7.75, 2.16, 11.75], [-5.96, 0.32, 12.09], [-6.98, 4.18, 13.21], [-9.57, 1.23, 13.34], [-8.55, 5.08, 14.46], [-10.34, 3.24, 14.8], [-7.75, 0.54, 16.71], [-5.96, 2.38, 17.05], [-6.98, 3.93, 18.17], [-9.57, 1.48, 18.3], [-8.55, 3.02, 19.42], [-10.34, 4.86, 19.76], [-7.68, 2.27, 21.66], [-5.94, 0.39, 22.02], [-7.13, 4.38, 23.15], [-9.57, 1.41, 23.13], [-8.57, 0.04, 24.49], [-10.25, 3.54, 24.37], [-2.38, 0.64, 7.26], [-0.65, 2.5, 6.97], [-1.76, 3.84, 8.26], [-4.46, 1.5, 8.41], [-3.38, 3.02, 9.52], [-5.16, 4.85, 9.86], [-2.58, 2.16, 11.75], [-0.79, 0.32, 12.09], [-1.81, 4.18, 13.21], [-4.4, 1.23, 13.34], [-3.38, 5.08, 14.46], [-5.17, 3.24, 14.8], [-2.58, 0.54, 16.71], [-0.79, 2.38, 17.05], [-1.81, 3.93, 18.17], [-4.4, 1.48, 18.3], [-3.38, 3.02, 19.42], [-5.17, 4.86, 19.76], [-2.6, 2.06, 21.66], [-0.87, 0.17, 22.0], [-1.91, 4.06, 23.17], [-4.38, 1.21, 23.33], [-3.46, 4.99, 24.47], [-5.33, 3.25, 24.56], [-17.89, 0.64, 7.26], [-16.16, 2.5, 6.97], [-17.27, 3.84, 8.26], [-19.97, 1.5, 8.41], [-18.89, 3.02, 9.52], [-20.67, 4.85, 9.86], [-18.09, 2.16, 11.75], [-16.3, 0.32, 12.09], [-17.32, 4.18, 13.21], [-19.91, 1.23, 13.34], [-18.89, 5.08, 14.46], [-20.68, 3.24, 14.8], [-18.09, 0.54, 16.71], [-16.3, 2.38, 17.05], [-17.32, 3.93, 18.17], [-19.91, 1.48, 18.3], [-18.89, 3.02, 19.42], [-20.68, 4.86, 19.76], [-17.99, 2.05, 21.63], [-16.21, 0.22, 22.08], [-17.17, 4.03, 23.22], [-19.82, 0.98, 23.1], [-18.9, 4.81, 24.3], [-20.71, 2.92, 24.56], [-11.9, 3.08, 50.67], [-3.2, 4.87, 49.46], [-5.43, 0.28, 49.79], [-7.17, 4.76, 48.52], [-9.3, 0.24, 48.77], [-11.59, 3.96, 48.56], [-3.01, 2.99, 47.98], [-4.96, 1.46, 47.74], [-6.91, 2.86, 47.17], [-9.01, 1.62, 46.88], [-10.94, 3.0, 46.45], [-2.54, 4.32, 46.07], [-4.49, 0.27, 45.67], [-6.51, 4.38, 45.35], [-8.48, 0.3, 44.91], [-10.47, 4.37, 44.52], [-12.48, 0.29, 44.15], [-4.11, 1.66, 43.75], [-6.09, 2.99, 43.37], [-8.06, 1.66, 42.99], [-10.03, 2.99, 42.59], [-12.03, 1.67, 42.22], [-3.67, 0.3, 41.83], [-5.66, 4.37, 41.44], [-7.67, 0.29, 41.07], [-9.64, 4.36, 40.67], [-11.62, 0.29, 40.29], [-3.25, 1.66, 39.9], [-5.22, 2.99, 39.51], [-7.22, 1.67, 39.14], [-9.21, 3.0, 38.75], [-11.19, 1.67, 38.36], [-2.86, 0.29, 37.98], [-4.83, 4.36, 37.59], [-6.81, 0.29, 37.21], [-8.78, 4.36, 36.82], [-10.75, 0.29, 36.43], [-2.41, 1.67, 36.06], [-4.4, 3.0, 35.66], [-6.38, 1.67, 35.27], [-8.39, 2.99, 34.9], [-10.36, 1.66, 34.51], [-12.34, 2.99, 34.12], [-3.97, 4.36, 33.74], [-5.94, 0.29, 33.35], [-7.94, 4.37, 32.98], [-9.93, 0.3, 32.58], [-11.92, 4.37, 32.19], [-3.58, 2.99, 31.82], [-5.56, 1.65, 31.45], [-7.52, 2.96, 31.0], [-9.46, 1.52, 30.56], [-11.44, 2.88, 30.35], [-3.11, 4.38, 29.9], [-5.1, 0.33, 29.49], [-6.92, 4.08, 28.92], [-9.02, 0.04, 28.68], [-11.06, 4.12, 28.35], [-2.7, 3.2, 27.85], [-4.88, 2.29, 28.15], [-6.71, 2.83, 26.86], [-8.52, 1.16, 26.47], [-10.69, 2.5, 26.67], [-12.48, 1.09, 26.01], [-1.56, 0.38, 50.67], [-13.54, 2.17, 49.46], [-15.77, 2.99, 49.79], [-17.51, 2.06, 48.52], [-19.64, 2.94, 48.77], [-1.25, 1.26, 48.56], [-13.35, 0.29, 47.98], [-15.3, 4.16, 47.74], [-17.25, 0.16, 47.17], [-19.35, 4.32, 46.88], [-0.6, 0.3, 46.45], [-12.88, 1.62, 46.07], [-14.83, 2.98, 45.67], [-16.85, 1.68, 45.35], [-18.82, 3.0, 44.91], [-0.13, 1.67, 44.52], [-2.14, 2.99, 44.15], [-14.45, 4.36, 43.75], [-16.43, 0.29, 43.37], [-18.4, 4.36, 42.99], [-20.37, 0.29, 42.59], [-1.69, 4.37, 42.22], [-14.01, 3.0, 41.83], [-16.0, 1.67, 41.44], [-18.01, 2.99, 41.07], [-19.98, 1.66, 40.67], [-1.28, 2.99, 40.29], [-13.59, 4.36, 39.9], [-15.56, 0.29, 39.51], [-17.56, 4.37, 39.14], [-19.55, 0.3, 38.75], [-0.85, 4.37, 38.36], [-13.2, 2.99, 37.98], [-15.17, 1.66, 37.59], [-17.15, 2.99, 37.21], [-19.12, 1.66, 36.82], [-0.41, 2.99, 36.43], [-12.75, 4.37, 36.06], [-14.74, 0.3, 35.66], [-16.73, 4.37, 35.27], [-18.73, 0.29, 34.9], [-0.02, 4.36, 34.51], [-2.0, 0.29, 34.12], [-14.31, 1.66, 33.74], [-16.28, 2.99, 33.35], [-18.28, 1.67, 32.98], [-20.27, 3.0, 32.58], [-1.58, 1.67, 32.19], [-13.92, 0.29, 31.82], [-15.9, 4.37, 31.41], [-17.84, 0.36, 31.02], [-19.8, 4.42, 30.69], [-1.13, 0.35, 30.29], [-13.49, 1.69, 29.89], [-15.51, 2.98, 29.49], [-17.54, 1.68, 28.98], [-19.42, 3.24, 28.68], [-0.68, 1.89, 28.5], [-13.04, 0.09, 28.12], [-15.11, 4.38, 27.53], [-16.56, 0.8, 27.01], [-18.67, 0.22, 26.37], [-0.28, 0.88, 26.44], [-2.23, 5.0, 26.28]], "largest_force_eV_per_A": 0.021}, "notes_on_the_results": {"warnings": ["The joined cell has next to no gap in r²SCAN, so the offsets depend on how the states there are filled.", "The joined cell has rearranged, moving an atom of Cu in CuAlSe₂ by 1.4 Å, and another search could end elsewhere."]}, "run_times": ["structure search with the learned potential PET-MAD and D3 (224 atoms): 466 s on 16 vCPUs (AMD EPYC).", "r²SCAN+rVV10 potentials and edges of a bulk crystal in our DFT code, 2 runs (8 to 12 atoms): 7 s each on 16 vCPUs (AMD EPYC).", "HSE06 band edges of a bulk crystal in our DFT code, 2 runs (8 to 12 atoms): 10 to 13 s each on 16 vCPUs (AMD EPYC).", "r²SCAN+rVV10 relaxation of a slab in our DFT code, 5 runs (96 to 224 atoms): 92 to 3,932 s each on 16 vCPUs (AMD EPYC, Intel Xeon).", "r²SCAN+rVV10 single point of a slab in our DFT code, 5 runs (96 to 224 atoms): 50 to 987 s each on 16 vCPUs (Intel Xeon)."]}